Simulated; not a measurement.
{"material": "P4/mbm V₃B₂(100) on F-43m AlP(110)", "family": "metals on semiconductors and insulators", "design": {"substrate": "AlP", "film": "V3B2", "fit": 1}, "method": "One abrupt interface between two stoichiometric slabs in vacuum, at 0 K, with the film strained to the substrate. Indices are on the axes of each space group's standard setting. Each crystal was relaxed beforehand in r²SCAN+rVV10 in VASP. The learned potential PET-MAD ranked its faces and endings, and with D3 chose the arrangement, and but for magnetic metals and some other magnets set the film's thinning and inner displacements and each slab's far face, which DFT holds as they are. r²SCAN+rVV10 in our DFT code (PAW, 480 eV, dipole correction) relaxed up to 6 Å on each side of the interface, and the same atoms of each slab alone, for up to three pairs of endings. The values are those of the pair with the highest work of separation less the cost of its two cuts, which is the potential's less what the bare slabs gain in DFT. Band edges are those of the unstrained bulk crystals in HSE06, plus any spin–orbit shift from r²SCAN in VASP, lined up by the atoms' potentials in each slab's middle, and followed to the interface along any field there.", "check_against_measurements": {"summary": "The barriers were compared with published measurements on 249 pairs, whatever face was measured and with a pair's two barriers related by its measured gap, and were 0.45 eV off for electrons and 0.53 for holes (root mean square), with the largest misses on wide gaps. Their differences between two substrates under one metal beat predicting none, though for electrons only narrowly without the gaps of over 5 eV, but those between two metals on one substrate didn't: they were 0.44 eV off against 0.38, though 70% of those measured at 0.2 eV or more had the right sign. The works were compared with those of 62 pairs, mostly from liquid drops on ceramics or glass and then raised by 28% (the median by which the solid metals' calculated surface energies exceed their liquids' measured surface tensions), and were 0.76 J/m² too high on average, most of all on nitrides, SiC and diamond, and their differences were worse than predicting none (1.04 against 0.54 J/m²). The dipole is unchecked. Where two metals' barriers were calculated to differ by 0.65 eV or more, the measured difference was typically a third of that, so a ranking of metals is the calculation's, and may not hold in real contacts. The 25 electron barriers that were calculated at 0.6 eV or less, with 1.5 eV or more for holes, were 0.5 eV too low on average. About a fifth of the library was added after this comparison: most of its magnets, ordered alloys and semimetals, every crystal of over 24 atoms, and those with Pr, Nd or a noble gas. Eleven electron barriers with those metals, seven of them Cr's, were then 0.77 eV off, or 0.43 without Cr on BN, which was 2.2 eV too low. Three more were stopped unfinished.", "properties": {"electron barrier": {"bar": "missed, with an error in a change of substrate of 0.63 eV, against a bar of 0.40 and 1.31 for predicting no change", "least_change_taken_as_resolved": "0.65 eV"}, "hole barrier": {"bar": "missed, with an error in a change of substrate of 0.80 eV, against a bar of 0.40 and 1.71 for predicting no change", "least_change_taken_as_resolved": "0.8 eV"}}, "failed": {"a barrier's change between two metals on one substrate": "an error of 0.44 eV, against a bar of 0.40 and 0.38 for predicting no change", "work of separation": "an error in a change of 1.04 J/m², against a bar of 0.45 and 0.54 for predicting no change"}}, "known_limit": "Against measurements of liquid metals on crystals with a gap, this method's works of separation did worse than predicting no change. They are those of ideal, clean faces, and can be many times the measured ones, above all on diamond, SiC and nitrides. Our DFT code often warns that a k-mesh, which is shifted off Γ, lacks the crystal's symmetry. For 107 bulk crystals with that warning, the HSE06 gaps were within 0.1 eV of VASP's. Its effect on the slabs is untested.", "warnings": ["Nothing tests how far the two crystals would react in time, or whether this interface could be grown. Other faces, endings or oxygen contents can give very different values."], "substrate": {"formula": "AlP", "space_group": "F-43m", "lattice_lengths_A": [5.464, 5.464, 5.464], "face": "(110)", "cells_in_the_ending": 1, "outer_planes_before_relaxing": "AlP, AlP at 1.9 Å", "on_the_relaxed_bare_face": "each element's outermost atom lies at a depth of 0.0 Å for P and 0.6 Å for Al", "hse06_gap_eV": 2.27, "r2scan_rvv10_gap_without_spin_orbit_coupling_eV": 1.86, "spin_orbit_coupling_included": false, "bare_ionisation_energy_eV": 6.29, "bare_electron_affinity_eV": 4.02}, "film": {"formula": "V3B2", "space_group": "P4/mbm", "lattice_lengths_A": [5.698, 5.698, 3.003], "face": "(100)", "cells_in_the_ending": 1, "outer_planes_before_relaxing": "V, B at 0.4 Å, V at 1.0 Å, B at 1.6 Å", "on_the_relaxed_bare_face": "each element's outermost atom lies at a depth of 0.0 Å for V and 0.4 Å for B", "note": "The lattice lengths are the unstrained crystal's, and the bare levels the strained film's.", "bare_work_function_eV": 4.17}, "fit": "4 cells of V₃B₂(100) on 3 of AlP(110), with [010] along [001], in 63.3 Å² and 140 atoms; the film is strained by −3.5% and −4.1% in the plane and +1.6% along its normal", "values": {"electron_barrier_eV": 0.5, "hole_barrier_eV": 1.77, "work_of_separation_J_per_m2": 3.37, "shortest_distance_across_A": 2.11, "interface_dipole_eV": -0.34}, "standard_errors": {}, "definitions": {"electron_barrier_eV": "The substrate's conduction edge less the Fermi level.", "hole_barrier_eV": "The Fermi level less the substrate's valence edge.", "work_of_separation_J_per_m2": "The energy to part the interface into two relaxed slabs, with the film still strained.", "shortest_distance_across_A": "The shortest distance between an atom of the substrate and one of the film.", "interface_dipole_eV": "How far joining raises the film's levels against the substrate's, from where a common vacuum level puts them."}, "search": ["the learned potential PET-MAD, with D3's dispersion, relaxed 48 placings of 3 pairs of endings, and has a work of separation of 3.50 J/m² for this one", "AlP ends, before relaxing and in one cell of its face, in AlP, AlP at 1.9 Å", "V₃B₂ ends, before relaxing and in one cell of its face, in V, B at 0.4 Å, V at 1.0 Å, B at 1.6 Å"], "other_endings": ["in the same DFT with V₃B₂ ending in V, B at 0.6 Å, V at 1.0 Å, V at 1.8 Å, which ranks 0.21 J/m² behind: electron barrier 0.50 eV, hole barrier 1.77 eV, dipole −0.91 eV and work of separation 3.02 J/m², with a bare work function of 3.61 eV for V₃B₂ and B–Al nearest across (its joined cell's furthest atom, of B, moved 1.65 Å; less sure, for a rearranged joined cell)", "in the same DFT with V₃B₂ ending in B, V at 0.4 Å, V at 1.2 Å, B at 1.6 Å, which ranks 0.66 J/m² behind: electron barrier 0.93 eV, hole barrier 1.33 eV, dipole −0.33 eV and work of separation 2.61 J/m², with a bare work function of 4.63 eV for V₃B₂ and B–Al nearest across (its joined cell's furthest atom, of V, moved 0.25 Å)"], "bonding": "shortest distance across 2.11 Å (B–Al, the film's atom first); contacts within 1.17 times their covalent radii and 0.7 Å of both atoms' shortest: B–Al 7.9 per nm² at 2.11–2.34 Å, V–P 14.2 per nm² at 2.33–2.86 Å, V–Al 11.1 per nm² at 2.62–2.80 Å", "structure": {"cell_A": [[0.0, 5.464, 0.0], [-11.59, 0.0, 0.0], [0.0, 0.0, 43.2]], "symbols": "Al P Al P Al P Al P Al P Al P Al P Al P Al P Al P Al P Al P Al P Al P Al P Al P Al P Al P Al P Al P Al P Al P Al P Al P Al P Al P Al P Al P Al P Al P V B V B V V B V B V V B V B V V B V B V V B V B V V B V B V V B V B V V B V B V V B V B V V B V B V V B V B V V B V B V V B V B V V B V B V V B V B V V B V B V", "substrate_atoms": 60, "positions_from_the_learned_potential_A": [[-5.8, 2.33, 7.52], [-7.73, 1.22, 6.91], [-7.73, 0.0, 8.94], [-5.8, 4.1, 9.03], [-5.79, 2.72, 10.97], [-7.73, 1.34, 10.93], [-7.73, 0.0, 12.88], [-5.8, 4.1, 12.88], [-5.8, 2.73, 14.81], [-7.73, 1.37, 14.81], [-7.73, 0.0, 16.74], [-5.8, 4.1, 16.74], [-5.8, 2.73, 18.67], [-7.73, 1.37, 18.67], [-7.72, 5.44, 20.55], [-5.77, 4.11, 20.61], [-5.73, 2.78, 22.55], [-7.73, 1.54, 22.32], [-7.73, 0.32, 24.23], [-5.85, 4.3, 24.39], [-1.94, 2.33, 7.52], [-3.87, 1.22, 6.91], [-3.86, 0.0, 8.94], [-1.93, 4.1, 9.03], [-1.93, 2.72, 10.97], [-3.86, 1.34, 10.93], [-3.86, 0.0, 12.88], [-1.93, 4.1, 12.88], [-1.93, 2.73, 14.81], [-3.86, 1.37, 14.81], [-3.86, 0.0, 16.74], [-1.93, 4.1, 16.74], [-1.93, 2.73, 18.67], [-3.86, 1.37, 18.67], [-3.86, 0.01, 20.62], [-1.93, 4.11, 20.57], [-1.93, 2.58, 22.33], [-3.87, 1.3, 22.64], [-3.59, 0.12, 24.76], [-1.93, 3.93, 24.19], [-9.66, 2.33, 7.52], [-0.0, 1.22, 6.91], [-0.0, 0.0, 8.94], [-9.66, 4.1, 9.03], [-9.66, 2.72, 10.97], [-11.59, 1.34, 10.93], [0.0, 0.0, 12.88], [-9.66, 4.1, 12.88], [-9.66, 2.73, 14.81], [0.0, 1.37, 14.81], [0.0, 0.0, 16.74], [-9.66, 4.1, 16.74], [-9.66, 2.73, 18.67], [0.0, 1.37, 18.67], [-11.59, 0.01, 20.61], [-9.68, 4.11, 20.61], [-9.72, 2.78, 22.55], [-11.58, 1.3, 22.64], [-0.27, 0.11, 24.76], [-9.6, 4.3, 24.39], [-3.38, 5.24, 36.29], [-1.93, 3.8, 35.89], [-1.93, 1.66, 35.5], [-1.93, 5.03, 34.7], [-3.38, 3.39, 34.31], [-3.38, 0.67, 33.49], [-1.93, 2.25, 33.13], [-1.93, 4.38, 32.47], [-1.93, 1.04, 31.84], [-3.38, 2.64, 31.46], [-3.38, 5.38, 30.61], [-1.93, 3.78, 30.23], [-1.93, 1.66, 29.59], [-1.93, 4.99, 28.94], [-3.37, 3.4, 28.57], [-3.37, 0.66, 27.73], [-1.93, 2.3, 27.33], [-1.93, 4.41, 26.64], [-1.93, 1.11, 26.08], [-3.4, 2.65, 25.72], [-6.28, 5.24, 36.29], [-4.83, 3.8, 35.89], [-4.83, 1.66, 35.5], [-4.83, 5.03, 34.7], [-6.28, 3.39, 34.31], [-6.28, 0.67, 33.49], [-4.83, 2.25, 33.13], [-4.83, 4.38, 32.47], [-4.83, 1.04, 31.84], [-6.28, 2.64, 31.46], [-6.27, 5.37, 30.61], [-4.83, 3.77, 30.23], [-4.82, 1.65, 29.61], [-4.82, 4.98, 28.95], [-6.28, 3.39, 28.58], [-6.27, 0.64, 27.79], [-4.81, 2.29, 27.41], [-4.87, 4.37, 26.65], [-4.84, 1.09, 26.22], [-6.28, 2.49, 25.83], [-9.18, 5.24, 36.29], [-7.73, 3.8, 35.89], [-7.73, 1.66, 35.5], [-7.73, 5.03, 34.7], [-9.17, 3.39, 34.31], [-9.17, 0.67, 33.49], [-7.73, 2.25, 33.13], [-7.73, 4.38, 32.47], [-7.73, 1.04, 31.84], [-9.18, 2.64, 31.46], [-9.18, 5.37, 30.61], [-7.73, 3.77, 30.23], [-7.73, 1.64, 29.61], [-7.73, 4.97, 28.95], [-9.17, 3.39, 28.58], [-9.18, 0.64, 27.79], [-7.73, 2.26, 27.41], [-7.72, 4.34, 26.46], [-7.73, 1.03, 26.23], [-9.17, 2.49, 25.83], [-0.48, 5.24, 36.29], [-10.62, 3.8, 35.89], [-10.62, 1.66, 35.5], [-10.62, 5.03, 34.7], [-0.48, 3.39, 34.31], [-0.48, 0.67, 33.49], [-10.62, 2.25, 33.13], [-10.62, 4.38, 32.47], [-10.62, 1.04, 31.84], [-0.48, 2.64, 31.46], [-0.49, 5.38, 30.61], [-10.63, 3.77, 30.23], [-10.63, 1.65, 29.61], [-10.63, 4.98, 28.95], [-0.49, 3.4, 28.57], [-0.49, 0.66, 27.73], [-10.64, 2.29, 27.41], [-10.58, 4.37, 26.65], [-10.62, 1.09, 26.22], [-0.46, 2.65, 25.72]], "relaxed_positions_A": [[-5.8, 2.33, 7.52], [-7.73, 1.22, 6.91], [-7.73, 0.0, 8.94], [-5.8, 4.1, 9.03], [-5.79, 2.72, 10.97], [-7.73, 1.34, 10.93], [-7.73, 0.0, 12.88], [-5.8, 4.1, 12.88], [-5.8, 2.73, 14.81], [-7.73, 1.37, 14.81], [-7.73, 0.0, 16.74], [-5.8, 4.1, 16.74], [-5.8, 2.73, 18.67], [-7.73, 1.37, 18.67], [-7.73, 5.44, 20.57], [-5.78, 4.1, 20.6], [-5.73, 2.77, 22.56], [-7.73, 1.52, 22.37], [-7.73, 0.29, 24.29], [-5.81, 4.26, 24.43], [-1.94, 2.33, 7.52], [-3.87, 1.22, 6.91], [-3.86, 0.0, 8.94], [-1.93, 4.1, 9.03], [-1.93, 2.72, 10.97], [-3.86, 1.34, 10.93], [-3.86, 0.0, 12.88], [-1.93, 4.1, 12.88], [-1.93, 2.73, 14.81], [-3.86, 1.37, 14.81], [-3.86, 0.0, 16.74], [-1.93, 4.1, 16.74], [-1.93, 2.73, 18.67], [-3.86, 1.37, 18.67], [-3.87, 0.0, 20.62], [-1.93, 4.11, 20.56], [-1.93, 2.6, 22.35], [-3.86, 1.3, 22.62], [-3.58, 0.14, 24.78], [-1.93, 3.94, 24.23], [-9.66, 2.33, 7.52], [-0.0, 1.22, 6.91], [-0.0, 0.0, 8.94], [-9.66, 4.1, 9.03], [-9.66, 2.72, 10.97], [-11.59, 1.34, 10.93], [0.0, 0.0, 12.88], [-9.66, 4.1, 12.88], [-9.66, 2.73, 14.81], [0.0, 1.37, 14.81], [0.0, 0.0, 16.74], [-9.66, 4.1, 16.74], [-9.66, 2.73, 18.67], [0.0, 1.37, 18.67], [-11.58, 0.0, 20.62], [-9.67, 4.1, 20.6], [-9.73, 2.77, 22.56], [-11.59, 1.3, 22.62], [-0.29, 0.14, 24.78], [-9.64, 4.26, 24.43], [-3.38, 5.25, 36.35], [-1.93, 3.81, 35.96], [-1.93, 1.68, 35.57], [-1.93, 5.05, 34.76], [-3.38, 3.4, 34.38], [-3.38, 0.68, 33.56], [-1.93, 2.26, 33.2], [-1.93, 4.39, 32.54], [-1.93, 1.05, 31.91], [-3.38, 2.65, 31.53], [-3.38, 5.39, 30.66], [-1.93, 3.79, 30.29], [-1.93, 1.67, 29.65], [-1.93, 5.0, 29.0], [-3.37, 3.41, 28.62], [-3.36, 0.67, 27.77], [-1.93, 2.3, 27.39], [-1.93, 4.43, 26.71], [-1.93, 1.12, 26.12], [-3.39, 2.7, 25.78], [-6.28, 5.25, 36.35], [-4.83, 3.81, 35.96], [-4.83, 1.68, 35.57], [-4.83, 5.05, 34.76], [-6.28, 3.4, 34.38], [-6.28, 0.68, 33.56], [-4.83, 2.26, 33.2], [-4.83, 4.39, 32.54], [-4.83, 1.05, 31.91], [-6.28, 2.65, 31.53], [-6.28, 5.38, 30.66], [-4.83, 3.78, 30.29], [-4.82, 1.66, 29.67], [-4.81, 4.99, 29.01], [-6.27, 3.4, 28.63], [-6.27, 0.65, 27.83], [-4.81, 2.29, 27.46], [-4.86, 4.39, 26.71], [-4.82, 1.1, 26.24], [-6.28, 2.51, 25.89], [-9.18, 5.25, 36.35], [-7.73, 3.81, 35.96], [-7.73, 1.68, 35.57], [-7.73, 5.05, 34.76], [-9.17, 3.4, 34.38], [-9.17, 0.68, 33.56], [-7.73, 2.26, 33.2], [-7.73, 4.39, 32.54], [-7.73, 1.05, 31.91], [-9.17, 2.65, 31.53], [-9.18, 5.38, 30.66], [-7.73, 3.78, 30.29], [-7.73, 1.65, 29.66], [-7.73, 4.97, 29.0], [-9.18, 3.4, 28.63], [-9.18, 0.65, 27.83], [-7.73, 2.27, 27.46], [-7.73, 4.35, 26.54], [-7.73, 1.04, 26.27], [-9.17, 2.51, 25.89], [-0.48, 5.25, 36.35], [-10.62, 3.81, 35.96], [-10.62, 1.68, 35.57], [-10.62, 5.05, 34.76], [-0.48, 3.4, 34.38], [-0.48, 0.68, 33.56], [-10.62, 2.26, 33.2], [-10.62, 4.39, 32.54], [-10.62, 1.05, 31.91], [-0.48, 2.65, 31.53], [-0.48, 5.39, 30.66], [-10.63, 3.78, 30.29], [-10.63, 1.66, 29.67], [-10.64, 4.99, 29.01], [-0.49, 3.41, 28.62], [-0.5, 0.67, 27.77], [-10.64, 2.29, 27.46], [-10.59, 4.39, 26.71], [-10.63, 1.1, 26.24], [-0.47, 2.7, 25.78]], "largest_force_eV_per_A": 0.029}, "run_times": ["structure search with the learned potential PET-MAD and D3 (140 atoms): 221 s on 16 vCPUs (Intel Xeon).", "r²SCAN+rVV10 potentials and edges of a bulk crystal in our DFT code (2 atoms): 12 s on 16 vCPUs (AMD EPYC).", "HSE06 band edges of a bulk crystal in our DFT code (2 atoms): 4 s on 16 vCPUs (AMD EPYC).", "r²SCAN+rVV10 relaxation of a slab in our DFT code, 7 runs (60 to 140 atoms): 23 to 1,265 s each on 16 vCPUs (Intel Xeon).", "r²SCAN+rVV10 single point of a slab in our DFT code, 7 runs (60 to 140 atoms): 58 to 430 s each on 16 vCPUs (Intel Xeon)."]}